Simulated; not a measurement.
{"material": "C2/m CuAl(11-2) on Fm-3m BaF₂(110)", "family": "metals on semiconductors and insulators", "design": {"substrate": "BaF2", "film": "CuAl", "fit": 1}, "method": "One abrupt interface between two stoichiometric slabs in vacuum, at 0 K, with the film strained to the substrate. Indices are on the axes of each space group's standard setting. Each crystal was relaxed beforehand in r²SCAN+rVV10 in VASP. The learned potential PET-MAD ranked its faces and endings, and with D3 chose the arrangement, and but for magnetic metals and some other magnets set the film's thinning and inner displacements and each slab's far face, which DFT holds as they are. r²SCAN+rVV10 in our DFT code (PAW, 480 eV, dipole correction) relaxed up to 6 Å on each side of the interface, and the same atoms of each slab alone, for up to three pairs of endings. The values are those of the pair with the highest work of separation less the cost of its two cuts, which is the potential's less what the bare slabs gain in DFT. Band edges are those of the unstrained bulk crystals in HSE06, plus any spin–orbit shift from r²SCAN in VASP, lined up by the atoms' potentials in each slab's middle, and followed to the interface along any field there.", "check_against_measurements": {"summary": "The barriers were compared with published measurements on 249 pairs, whatever face was measured and with a pair's two barriers related by its measured gap, and were 0.45 eV off for electrons and 0.53 for holes (root mean square), with the largest misses on wide gaps. Their differences between two substrates under one metal beat predicting none, though for electrons only narrowly without the gaps of over 5 eV, but those between two metals on one substrate didn't: they were 0.44 eV off against 0.38, though 70% of those measured at 0.2 eV or more had the right sign. The works were compared with those of 62 pairs, mostly from liquid drops on ceramics or glass and then raised by 28% (the median by which the solid metals' calculated surface energies exceed their liquids' measured surface tensions), and were 0.76 J/m² too high on average, most of all on nitrides, SiC and diamond, and their differences were worse than predicting none (1.04 against 0.54 J/m²). The dipole is unchecked. Where two metals' barriers were calculated to differ by 0.65 eV or more, the measured difference was typically a third of that, so a ranking of metals is the calculation's, and may not hold in real contacts. The 25 electron barriers that were calculated at 0.6 eV or less, with 1.5 eV or more for holes, were 0.5 eV too low on average. About a fifth of the library was added after this comparison: most of its magnets, ordered alloys and semimetals, every crystal of over 24 atoms, and those with Pr, Nd or a noble gas. Eleven electron barriers with those metals, seven of them Cr's, were then 0.77 eV off, or 0.43 without Cr on BN, which was 2.2 eV too low. Three more were stopped unfinished.", "properties": {"electron barrier": {"bar": "missed, with an error in a change of substrate of 0.63 eV, against a bar of 0.40 and 1.31 for predicting no change", "least_change_taken_as_resolved": "0.65 eV"}, "hole barrier": {"bar": "missed, with an error in a change of substrate of 0.80 eV, against a bar of 0.40 and 1.71 for predicting no change", "least_change_taken_as_resolved": "0.8 eV"}}, "failed": {"a barrier's change between two metals on one substrate": "an error of 0.44 eV, against a bar of 0.40 and 0.38 for predicting no change", "work of separation": "an error in a change of 1.04 J/m², against a bar of 0.45 and 0.54 for predicting no change"}}, "known_limit": "Against measurements of liquid metals on crystals with a gap, this method's works of separation did worse than predicting no change. They are those of ideal, clean faces, and can be many times the measured ones, above all on diamond, SiC and nitrides. Our DFT code often warns that a k-mesh, which is shifted off Γ, lacks the crystal's symmetry. For 107 bulk crystals with that warning, the HSE06 gaps were within 0.1 eV of VASP's. Its effect on the slabs is untested.", "warnings": ["Nothing tests how far the two crystals would react in time, or whether this interface could be grown. Other faces, endings or oxygen contents can give very different values."], "caution": "Some of these results are doubtful; see the notes after them.", "substrate": {"formula": "BaF2", "space_group": "Fm-3m", "lattice_lengths_A": [6.155, 6.155, 6.155], "face": "(110)", "cells_in_the_ending": 1, "outer_planes_before_relaxing": "BaF₂, BaF₂ at 2.2 Å", "on_the_relaxed_bare_face": "each element's outermost atom lies at a depth of 0.0 Å for F and 0.1 Å for Ba", "hse06_gap_eV": 8.84, "r2scan_rvv10_gap_without_spin_orbit_coupling_eV": 7.31, "spin_orbit_coupling_included": true, "bare_ionisation_energy_eV": 8.21, "bare_electron_affinity_eV": -0.63}, "film": {"formula": "CuAl", "space_group": "C2/m", "lattice_lengths_A": [11.932, 4.062, 6.834], "face": "(11-2)", "cells_in_the_ending": 1, "outer_planes_before_relaxing": "Cu, CuAl at 0.6 Å, CuAl₂ at 1.1 Å, CuAl at 1.5 Å", "on_the_relaxed_bare_face": "each element's outermost atom lies at a depth of 0.0 Å for Al and 0.2 Å for Cu", "note": "The lattice lengths are the unstrained crystal's, and the bare levels the strained film's.", "bare_work_function_eV": 4.32}, "fit": "1 cell of CuAl(11-2) on 2 of BaF₂(110), with [1-10] along [001], in 53.6 Å² and 104 atoms; the film is strained by +2.0% and −2.3% in the plane and +0.4% along its normal", "values": {"electron_barrier_eV": 2.6, "hole_barrier_eV": 6.24, "work_of_separation_J_per_m2": 0.97, "shortest_distance_across_A": 1.81, "interface_dipole_eV": 2.35}, "standard_errors": {}, "definitions": {"electron_barrier_eV": "The substrate's conduction edge less the Fermi level.", "hole_barrier_eV": "The Fermi level less the substrate's valence edge.", "work_of_separation_J_per_m2": "The energy to part the interface into two relaxed slabs, with the film still strained.", "shortest_distance_across_A": "The shortest distance between an atom of the substrate and one of the film.", "interface_dipole_eV": "How far joining raises the film's levels against the substrate's, from where a common vacuum level puts them."}, "search": ["the learned potential PET-MAD, with D3's dispersion, relaxed 30 placings of 3 pairs of endings, and has a work of separation of 1.12 J/m² for this one", "BaF₂ ends, before relaxing and in one cell of its face, in BaF₂, BaF₂ at 2.2 Å", "CuAl ends, before relaxing and in one cell of its face, in Cu, CuAl at 0.6 Å, CuAl₂ at 1.1 Å, CuAl at 1.5 Å"], "other_endings": ["in the same DFT with CuAl ending in CuAl, CuAl₂ at 0.6 Å, CuAl at 0.9 Å, CuAl at 1.4 Å, which ranks 0.09 J/m² behind: electron barrier 2.66 eV, hole barrier 6.18 eV, dipole +2.36 eV and work of separation 0.88 J/m², with a bare work function of 4.39 eV for CuAl and Al–F nearest across (its joined cell's furthest atom, of Al, moved 0.92 Å)", "in the same DFT with CuAl ending in Cu, Cu at 0.6 Å, CuAl at 1.1 Å, CuAl₂ at 1.7 Å, which ranks 0.34 J/m² behind: electron barrier 2.69 eV, hole barrier 6.15 eV, dipole +2.17 eV and work of separation 0.79 J/m², with a bare work function of 4.23 eV for CuAl and Al–F nearest across (its joined cell's furthest atom, of F, moved 1.10 Å)"], "bonding": "shortest distance across 1.81 Å (Al–F, the film's atom first); contacts within 1.17 times their covalent radii and 0.7 Å of both atoms' shortest: Al–F 3.7 per nm² at 1.81 Å, Cu–Ba 9.3 per nm² at 3.33–3.90 Å, Al–Ba 5.6 per nm² at 3.56–3.74 Å", "structure": {"cell_A": [[0.0, 6.155, 0.0], [-8.705, 0.0, 0.0], [0.0, 0.0, 44.8]], "symbols": "Ba F F Ba F F Ba F F Ba F F Ba F F Ba F F Ba F F Ba F F Ba F F Ba F F Ba F F Ba F F Ba F F Ba F F Ba F F Ba F F Ba F F Ba F F Cu Al Al Cu Al Cu Al Al Cu Cu Cu Al Al Cu Al Cu Al Al Cu Cu Cu Al Al Cu Al Cu Al Al Cu Cu Cu Al Al Cu Al Cu Al Al Cu Cu Cu Al Al Cu Al Cu Al Al Cu Cu", "substrate_atoms": 54, "positions_from_the_learned_potential_A": [[-4.35, 0.0, 7.05], [-2.18, 1.42, 6.98], [-2.18, 4.73, 6.96], [-2.18, 3.08, 9.03], [-4.35, 4.63, 9.11], [-4.35, 1.53, 9.11], [-4.35, 0.0, 11.3], [-2.18, 1.55, 11.27], [-2.18, 4.61, 11.27], [-2.18, 3.08, 13.47], [-4.35, 4.62, 13.47], [-4.35, 1.54, 13.47], [-4.35, 0.0, 15.65], [-2.18, 1.54, 15.65], [-2.18, 4.62, 15.65], [-2.18, 3.08, 17.82], [-4.35, 4.62, 17.82], [-4.35, 1.54, 17.82], [-4.36, 6.15, 19.97], [-2.18, 1.51, 20.06], [-2.18, 4.6, 20.04], [-2.18, 3.0, 22.16], [-4.26, 4.61, 22.26], [-4.46, 1.52, 22.26], [-4.35, 6.14, 24.35], [-2.18, 1.2, 24.03], [-2.17, 4.28, 24.78], [-0.0, 0.0, 7.05], [-6.53, 1.42, 6.98], [-6.53, 4.73, 6.96], [-6.53, 3.08, 9.03], [-0.0, 4.63, 9.11], [-8.7, 1.53, 9.11], [-0.0, 0.0, 11.3], [-6.53, 1.55, 11.27], [-6.53, 4.61, 11.27], [-6.53, 3.08, 13.47], [0.0, 4.62, 13.47], [0.0, 1.54, 13.47], [0.0, 0.0, 15.65], [-6.53, 1.54, 15.65], [-6.53, 4.62, 15.65], [-6.53, 3.08, 17.82], [0.0, 4.62, 17.82], [0.0, 1.54, 17.82], [-0.0, 6.15, 19.97], [-6.53, 1.54, 20.03], [-6.53, 4.62, 20.07], [-6.54, 3.13, 22.18], [-0.1, 4.61, 22.25], [-8.61, 1.52, 22.24], [-0.02, 6.13, 24.34], [-6.6, 1.69, 24.74], [-6.52, 4.87, 24.12], [-8.33, 1.94, 37.84], [-1.97, 1.31, 37.51], [-5.95, 1.77, 37.45], [-3.61, 3.22, 37.4], [-1.03, 3.8, 37.51], [-7.2, 3.99, 37.13], [-5.06, 5.26, 37.06], [-8.46, 6.07, 36.65], [-2.56, 5.3, 36.54], [-4.0, 1.12, 36.1], [-5.32, 3.16, 35.46], [-7.95, 2.42, 35.36], [-2.8, 3.13, 35.08], [-0.65, 4.48, 34.95], [-6.79, 4.89, 34.79], [-4.25, 5.3, 34.58], [-2.07, 0.47, 34.52], [-5.69, 1.21, 34.12], [-8.26, 0.42, 34.03], [-0.98, 2.44, 33.5], [-2.39, 4.44, 32.97], [-4.98, 3.67, 32.94], [-8.56, 4.41, 32.55], [-6.41, 5.74, 32.42], [-3.84, 0.0, 32.26], [-1.27, 0.42, 32.11], [-7.83, 1.75, 31.97], [-2.7, 2.49, 31.58], [-5.29, 1.73, 31.55], [-6.67, 3.73, 31.03], [-8.13, 5.73, 30.51], [-2.09, 4.95, 30.46], [-5.59, 5.68, 29.99], [-3.49, 0.86, 29.89], [-0.93, 1.22, 29.71], [-7.01, 1.7, 29.62], [-4.82, 3.02, 29.46], [-8.5, 3.65, 29.32], [-2.32, 3.04, 29.04], [-3.63, 5.01, 28.26], [-5.22, 0.78, 27.89], [-7.64, 0.07, 27.96], [-2.71, 1.06, 27.44], [-0.39, 1.94, 27.38], [-6.66, 2.18, 26.48], [-4.23, 2.85, 27.05], [-2.0, 3.71, 26.49], [-5.81, 4.58, 27.25], [-8.17, 4.08, 26.91], [-1.19, 5.42, 28.06]], "relaxed_positions_A": [[-4.35, 0.0, 7.05], [-2.18, 1.42, 6.98], [-2.18, 4.73, 6.96], [-2.18, 3.08, 9.03], [-4.35, 4.63, 9.11], [-4.35, 1.53, 9.11], [-4.35, 0.0, 11.3], [-2.18, 1.55, 11.27], [-2.18, 4.61, 11.27], [-2.18, 3.08, 13.47], [-4.35, 4.62, 13.47], [-4.35, 1.54, 13.47], [-4.35, 0.0, 15.65], [-2.18, 1.54, 15.65], [-2.18, 4.62, 15.65], [-2.18, 3.08, 17.82], [-4.35, 4.62, 17.82], [-4.35, 1.54, 17.82], [-4.36, 6.15, 20.02], [-2.18, 1.53, 20.01], [-2.18, 4.61, 19.99], [-2.18, 3.02, 22.17], [-4.24, 4.61, 22.21], [-4.48, 1.54, 22.21], [-4.35, 6.15, 24.35], [-2.19, 1.04, 23.76], [-2.15, 4.28, 24.73], [-0.0, 0.0, 7.05], [-6.53, 1.42, 6.98], [-6.53, 4.73, 6.96], [-6.53, 3.08, 9.03], [-0.0, 4.63, 9.11], [-8.7, 1.53, 9.11], [-0.0, 0.0, 11.3], [-6.53, 1.55, 11.27], [-6.53, 4.61, 11.27], [-6.53, 3.08, 13.47], [0.0, 4.62, 13.47], [0.0, 1.54, 13.47], [0.0, 0.0, 15.65], [-6.53, 1.54, 15.65], [-6.53, 4.62, 15.65], [-6.53, 3.08, 17.82], [0.0, 4.62, 17.82], [0.0, 1.54, 17.82], [-0.0, 6.15, 20.02], [-6.53, 1.55, 19.99], [-6.53, 4.62, 20.02], [-6.54, 3.13, 22.19], [-0.12, 4.61, 22.2], [-8.59, 1.54, 22.2], [-0.02, 6.15, 24.36], [-6.57, 1.72, 24.69], [-6.53, 5.02, 23.88], [-8.3, 1.94, 37.86], [-1.95, 1.32, 37.54], [-5.92, 1.77, 37.48], [-3.59, 3.22, 37.43], [-1.0, 3.81, 37.53], [-7.17, 4.0, 37.16], [-5.03, 5.26, 37.08], [-8.43, 6.08, 36.67], [-2.54, 5.3, 36.57], [-3.97, 1.13, 36.12], [-5.3, 3.16, 35.49], [-7.92, 2.42, 35.39], [-2.77, 3.14, 35.1], [-0.63, 4.48, 34.97], [-6.76, 4.9, 34.82], [-4.22, 5.3, 34.61], [-2.04, 0.47, 34.55], [-5.66, 1.22, 34.15], [-8.23, 0.43, 34.05], [-0.96, 2.44, 33.53], [-2.36, 4.44, 33.0], [-4.95, 3.68, 32.97], [-8.54, 4.42, 32.58], [-6.39, 5.75, 32.44], [-3.82, 0.01, 32.29], [-1.25, 0.42, 32.13], [-7.8, 1.75, 32.0], [-2.68, 2.5, 31.61], [-5.26, 1.73, 31.58], [-6.65, 3.73, 31.04], [-8.11, 5.72, 30.52], [-2.04, 4.95, 30.46], [-5.57, 5.68, 30.0], [-3.47, 0.85, 29.89], [-0.9, 1.22, 29.7], [-6.98, 1.69, 29.64], [-4.81, 3.0, 29.45], [-8.47, 3.66, 29.29], [-2.3, 3.04, 29.05], [-3.61, 4.99, 28.25], [-5.21, 0.78, 27.89], [-7.62, 0.08, 27.93], [-2.71, 1.06, 27.43], [-0.38, 1.94, 27.34], [-6.63, 2.2, 26.44], [-4.24, 2.84, 27.02], [-2.01, 3.68, 26.43], [-5.78, 4.59, 27.21], [-8.16, 4.05, 26.89], [-1.18, 5.41, 27.99]], "largest_force_eV_per_A": 0.015}, "notes_on_the_results": {"warnings": ["The joined cell has rearranged, moving an atom of Cu in CuAl by 2.3 Å, and another search could end elsewhere.", "Alone, the slab of CuAl has rearranged, moving an atom of Cu by 2.3 Å, much as in the joined cell. Its bare levels are that slab's, and the work is measured against it."]}, "run_times": ["structure search with the learned potential PET-MAD and D3 (104 atoms): 262 s on 16 vCPUs (AMD EPYC).", "r²SCAN+rVV10 potentials and edges of a bulk crystal in our DFT code (3 atoms): 10 s on 16 vCPUs (AMD EPYC).", "HSE06 band edges of a bulk crystal in our DFT code (3 atoms): 6 s on 16 vCPUs (AMD EPYC).", "r²SCAN+rVV10 relaxation of a slab in our DFT code (104 atoms): 933 s on 16 vCPUs (AMD EPYC).", "r²SCAN+rVV10 single point of a slab in our DFT code, 7 runs (50 to 104 atoms): 52 to 319 s each on 16 vCPUs (AMD EPYC).", "r²SCAN+rVV10 relaxation of a slab in our DFT code, 6 runs (50 to 104 atoms): 34 to 460 s each on 16 vCPUs (AMD EPYC)."]}